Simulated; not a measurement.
{"property": "segregation of a dopant, solute or vacancy to a planar fault", "host": "GaAs", "host_structure": "zinc-blende", "fault": "coherent twin boundary on (1 1 1)", "guest": "a vacancy of As, at a charge of +1", "series": ["Guests on sites of As at the coherent twin boundary on (1 1 1) in zinc-blende GaAs"], "definition": "A segregation energy is that of the cell with the guest at a site, less that with it at the reference, 7.8 Å from the fault's middle. A negative one means that the fault binds the guest. The twin is a rotated one, which keeps the crystal's polarity. The cell has a uniform background of opposite charge, and no free carriers. The record is for this charge alone, which needn't be the stable one. The fault is polar: in r²SCAN an electron's potential energy steps by +0.001 eV across it, as the height rises towards the cation face. So a positive guest lies 0.001 eV higher anywhere below the fault, until free carriers screen the step. Its energies are shifted to count from the crystal on the other side, with the repeated cell's own field taken out. Every method takes r²SCAN's step, so they agree more than they otherwise would. ", "method": "r²SCAN in VASP 6.6.1, with plane waves and PAW, in a fixed periodic cell of 240 sites, in which the faults lie 16 Å apart and the guest 13.9 Å from its images. The learned potential PET-MAD, which knows no charge, relaxed 15 starts, with the guest or its neighbours pushed off each site. r²SCAN relaxed every atom, from each ideal site, shaken and without symmetry. It took the PAW files As and Ga, and our own optimiser moved the atoms. Any Bader charges are critic2's, on VASP's grid, and any moments are within the PAW spheres. The plane waves had a cutoff of 350 eV, with Gaussian smearing of 0.01 eV, and energies are taken to zero width. The k-mesh was 2×2×1, shifted off Γ. Each final structure was run with and without spin, unless it had closed shells and a gap of over 0.4 eV, and the lower state kept. HSE06 and PBEsol repeated the main sites as single points on r²SCAN's structures, at 350 and 350 eV. The structures were scaled by 1.002 for PBEsol, which brings the pure host to that functional's own volume. HSE06 began from r²SCAN's spin, at the one k-point (¼, ¼, ¼) and with a coarser grid for the orbitals, and its energies add r²SCAN's change from those to its own mesh and grid. There is no spin–orbit coupling, and no vibration or temperature. Neighbours are listed out to 3.00 Å, or to 1.22 times the nearest one's distance if that is more. The clean fault's and the perfect crystal's values are from smaller cells, with their own meshes and cutoffs. VASP's warning BRMIX is harmless where it comes from starting a charged cell with neutral atoms' densities.", "known_errors": "No segregation energy has been checked against a measurement. Wider or longer cells moved ten guests' energies by 0.003 eV (3%) on average, and at most by 0.019. A search with about three times the starts, and harder shakes, changed one of 32 cases drawn at random by over 0.01 eV: an interstitial H, by 0.08. None of those guests had a lone pair. Any checks and tests that are quoted were made in another program, our DFT code, on like cells. On 33 cases in semiconductors, the two programs' segregation energies differed on average by 0.005 eV (2%) in r²SCAN and 0.004 (2%) in HSE06, and at most by 0.04 of 1.5 eV.", "segregation_energy_on_the_site_nearest_the_fault's_middle_eV": {"r2SCAN": -0.042, "HSE06": -0.039, "PBEsol": -0.047}, "agreement": "The methods agree on the sign. They span 0.008, or 19% of their mean size.", "lowest_site_near_the_fault": {"height_ang": -2.06, "segregation_energy_eV": {"r2SCAN": -0.05, "HSE06": -0.045, "PBEsol": -0.052}}, "sites": [{"height_ang": 1.23, "segregation_energy_eV": {"r2SCAN": -0.042, "HSE06": -0.039, "PBEsol": -0.047}, "r2SCAN": {"without_the_guest": {"stacking": "hexagonal", "neighbours_ang": "3 Ga at 2.456, 1 Ga at 2.469"}, "neighbours_ang": "2 Ga at 2.042, 1 Ga at 2.834, 1 Ga at 2.860", "gap_on_a_mesh_that_misses_the_band_edges_eV": 1.0}}, {"height_ang": -2.06, "segregation_energy_eV": {"r2SCAN": -0.05, "HSE06": -0.045, "PBEsol": -0.052}, "r2SCAN": {"without_the_guest": {"stacking": "cubic", "neighbours_ang": "4 Ga at 2.457"}, "neighbours_ang": "2 Ga at 2.056, 2 Ga at 2.830", "gap_on_a_mesh_that_misses_the_band_edges_eV": 1.02}}, {"height_ang": 4.51, "segregation_energy_eV": {"r2SCAN": -0.02}, "r2SCAN": {"without_the_guest": {"stacking": "cubic", "neighbours_ang": "4 Ga at 2.455"}, "neighbours_ang": "1 Ga at 1.994, 1 Ga at 2.038, 2 Ga at 2.869", "gap_on_a_mesh_that_misses_the_band_edges_eV": 1.03}}, {"height_ang": -5.33, "segregation_energy_eV": {"r2SCAN": -0.004}, "r2SCAN": {"without_the_guest": {"stacking": "cubic", "neighbours_ang": "4 Ga at 2.456"}, "neighbours_ang": "2 Ga at 2.040, 1 Ga at 2.830, 1 Ga at 2.858", "gap_on_a_mesh_that_misses_the_band_edges_eV": 1.02}}, {"height_ang": 7.78, "role": "the reference", "stands_at_eV": 0.0, "r2SCAN": {"without_the_guest": {"stacking": "cubic", "neighbours_ang": "4 Ga at 2.456"}, "neighbours_ang": "2 Ga at 2.038, 1 Ga at 2.833, 1 Ga at 2.859", "gap_on_a_mesh_that_misses_the_band_edges_eV": 1.01}}], "clean_fault_r2SCAN": {"energy_mJ_per_m2": 24.1, "expansion_along_the_normal_ang": 0.014, "volume_for_each_site_ang3": 22.83}, "perfect_crystal_r2SCAN": {"space_group": "F-43m (216)", "unstrained_cell_to_which_the_indices_refer": {"a_ang": 5.672, "b_ang": 5.672, "c_ang": 5.672, "alpha": 90.0, "beta": 90.0, "gamma": 90.0}, "bulk_modulus_at_fixed_shape_and_sites_GPa": 74, "unstrained_gap_on_its_own_denser_mesh_eV": 0.98}, "structures_r2SCAN": {"about": "The atoms are those nearest the guest, in Å from it, with z along the fault's normal.", "cell_ang": [[12.032, -6.947, 0.0], [0.0, 13.893, 0.0], [0.0, 0.0, 32.775]], "at_a_height_of_1.23_ang": ["Ga 1.530 1.110 0.773", "Ga -1.533 1.108 0.772", "Ga 0.001 0.040 -2.833", "Ga -0.002 -2.691 0.967", "As 3.797 0.052 0.035", "As -3.799 0.051 0.036", "As 1.956 1.154 3.233", "As -1.959 1.154 3.233", "As -1.964 3.453 0.012", "As 1.963 3.454 0.012", "As 0.000 -2.335 -3.272", "As 2.053 -3.473 -0.011", "As -2.056 -3.474 -0.012", "As -0.002 -2.307 3.331", "As -2.048 1.201 -3.292", "As 2.049 1.201 -3.295"], "at_the_reference": ["Ga -1.524 1.101 0.784", "Ga 1.527 1.101 0.784", "Ga -0.001 0.020 -2.833", "Ga -0.002 -2.690 0.970", "As 3.794 0.049 0.038", "As -3.796 0.049 0.039", "As 1.956 1.152 3.240", "As -1.960 1.152 3.239", "As 1.963 3.441 0.016", "As -1.966 3.440 0.017", "As 2.039 -1.172 -3.273", "As -2.042 -1.172 -3.272", "As 2.047 -3.480 -0.014", "As -2.051 -3.482 -0.013", "As -0.001 2.377 -3.279", "As -0.002 -2.310 3.334"]}, "run_times": ["r²SCAN relaxation of the perfect crystal, in VASP (2 atoms): 119 s on 16 vCPUs (AMD EPYC).", "r²SCAN relaxation of a fault, with single points of it and of the perfect crystal, in VASP, 2 runs (20 to 44 atoms): 1,407 to 1,869 s each on 32 vCPUs (AMD EPYC).", "a search of a guest's sites and forms on the learned potential PET-MAD (240 atoms): 83 s on 16 vCPUs (AMD EPYC).", "r²SCAN runs of the wide cell without a guest, in VASP, 2 runs (240 atoms): 1,075 to 3,618 s each on 32 vCPUs (AMD EPYC).", "r²SCAN relaxation and single point of a guest at one site, in VASP, 5 runs (239 atoms): 5,536 to 8,361 s each on 32 vCPUs (AMD EPYC).", "HSE06 single points on r²SCAN's structures, in VASP, 3 runs (239 atoms): 4,442 to 6,136 s each on 32 vCPUs (AMD EPYC, Intel Xeon).", "PBEsol search for the perfect crystal's volume, in VASP (2 atoms): 22 s on 16 vCPUs (Intel Xeon).", "PBEsol single points on r²SCAN's structures, in VASP, 3 runs (239 atoms): 303 to 579 s each on 32 vCPUs (AMD EPYC, Intel Xeon)."]}